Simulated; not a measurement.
{"formula": "LiCr2N3", "space_group": "Cmcm", "property": "magnetocrystalline anisotropy and orbital moments", "method": {"name": "r²SCAN with spin–orbit coupling, in the projected form, by second variation, summed by tetrahedra, without the spins' canting", "program": "dft", "known_error": "On 20 ferromagnetic metals in our tests, given their measured structures and orders, it had the measured easy direction for 16 and the anisotropy constant within a factor of two for 10, but another order can reverse its sign. r²SCAN has no unique form for spins that can tilt. On 60 random magnets with small cells, in the DFT code but with smearing, older PAW data and coarser k-meshes, the spin–orbit part in its multicollinear form, which we trust less, differed from the projected form's by a median of 21%, and had the other sign for 6."}, "notes": ["The anisotropy is for 0 K, and includes the dipolar energy. We haven't tested the orbital moments against measurements.", "An element's sites are numbered as they come in the structure.", "The remaining notes are on the crystal's structure and ground state.", "A non-collinear magnetic order, of which none was calculated, may be lower.", "r²SCAN can give a metal moments that are too large, or that the real one lacks, and can choose the wrong order."], "caution": "The crystal's structure or ground state is in some doubt; see the notes after the results.", "structure": {"cell": {"a": 9.94, "b": 5.951, "c": 4.059}, "sites": [["Li", "4c", 0, 0.1595, 0.25], ["Cr", "8g", 0.1617, 0.6696, 0.25], ["N", "4c", 0, 0.7966, 0.25], ["N", "8g", 0.1806, 0.3503, 0.25]], "relaxed_in": "r²SCAN", "starting_structure": "a guess, made by putting other elements into another crystal's structure, and relaxing or resizing it with learned potentials"}, "values": {"anisotropy_constant_MJ_per_m3": 0.062, "anisotropy_energy_meV_per_magnetic_atom": 0.012, "easy_axis": "a", "hard_axis": "[0 0.03 1]", "direction_is_clear_of_the_k_point_error": true, "orbital_moments_μB": {"spins along a": {"Cr": -0.021}, "spins along [0 1 −0.07]": {"Cr": -0.019}}}, "ground_state": {"method": "r²SCAN", "program": "dft", "energy_above_hull_meV_per_atom": 117, "magnetic_order": "antiferromagnetic"}, "notes_on_the_results": {"notes": ["In the calculated order, spins are opposed in half of the Cr–Cr pairs at 2.86 Å and in none at 3.21 Å. The real crystal's pattern can be another.", "Spin–orbit coupling is added to the collinear state by second variation. In r²SCAN the spin moments within atomic spheres are Cr ±1.58, N1 ±0.28, N2 ±0.08 μB.", "The easiest direction is a. Spins along [0 1 −0.07] cost 0.0117 meV per magnetic atom more, and along [0 0.03 1], the hardest, 0.1030. The barrier between the first two is K = 0.062 MJ/m³, to within about 0.011 from the k-points and how they are summed. The order has less symmetry than the crystal, and these directions are for one of its domains.", "In meV per magnetic atom, the energy along [0 1 −0.07] less that along a is made of +0.0159 from spin–orbit coupling in second variation with smearing, +0.0001 from removing the smearing and −0.0044 from the dipolar fields between the atoms (without a sample's shape). Half the change in each element's spin–orbit energy is Li +0.0000, Cr +0.0146, N +0.0013. That splits what two elements cause together equally between them, and would add up to the first part if second order were exact.", "Orbital moments are means over a site's atoms, projected on orthogonalised (Löwdin) atomic orbitals, in second variation, and positive where parallel to the atom's spin.", "The dipolar part is summed over the spin density of the run without spin–orbit coupling. It leaves out each atom's field on itself, taking an atom to be all the points that lie nearest to it. With touching spheres as the atoms, it would be −0.0076 meV per magnetic atom, in place of −0.0044.", "In its projected form, r²SCAN sees the spin density only along the direction that is being tested, so a tilt of the spins away from that direction has no exchange field. Symmetry lets the spins cant when they lie along some of these directions. The projected form leaves out the energy of that canting, which can exceed the whole anisotropy, and reverse its sign.", "The finest k-mesh has 1,440 points. The directions' energies are summed on it by tetrahedra, which have no smearing but converge more slowly with the k-mesh. The density, the spin and orbital moments and the elements' shares have a Gaussian smearing of 0.1 eV. The PAW data and the cutoff, of 561 eV, are the defaults of the DFT code.", "The remaining notes are on the crystal's structure and ground state.", "In its magnetic order, a distortion strains the crystal by up to 0.2% and shifts atoms by up to 0.03 Å, which is averaged out in the structure that is given.", "Without a U, r²SCAN may turn an insulating nitride with moments into a metal: in our tests HSE06 opened a gap of over 0.3 eV in 12 of 40 such metals."]}, "run_times": {"this_property": ["r²SCAN single point (24 atoms, 180 k-points, spin-polarised): 43 s on 8 vCPUs (Intel Xeon).", "NumPy and SciPy, dipolar sum over the spin density: 9 s on 8 vCPUs (Intel Xeon).", "r²SCAN single point with force-theorem magnetic anisotropy, continued from the converged state (24 atoms, 180 k-points, 1,440-point k-mesh for the non-self-consistent bands, spin-polarised): 9.6 min on 8 vCPUs (Intel Xeon).", "Together these used 84 vCPU-minutes."]}}